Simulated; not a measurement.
{"material": "I-42m Ag₂BaGeS₄(001) on Pca2₁ HfO₂(100)", "family": "junctions of semiconductors and insulators", "design": {"substrate": "HfO2 Pca2_1", "film": "Ag2BaGeS4", "fit": 1}, "method": "One abrupt interface between two stoichiometric slabs in vacuum, at 0 K, with the film strained to the substrate. Indices are on the axes of each space group's standard setting. Each crystal was relaxed beforehand in r²SCAN+rVV10 in VASP. The learned potential PET-MAD ranked its faces and endings, and with D3 chose the arrangement, and but for magnetic metals and some other magnets set the film's thinning and inner displacements and each slab's far face, which DFT holds as they are. r²SCAN+rVV10 in our DFT code (PAW, 480 eV, dipole correction) relaxed up to 6 Å on each side of the interface, and the same atoms of each slab alone, for up to three pairs of endings. The values are those of the pair with the highest work of separation less the cost of its two cuts, which is the potential's less what the bare slabs gain in DFT. Band edges are those of the unstrained bulk crystals in HSE06, plus any spin–orbit shift from r²SCAN in VASP, lined up by the atoms' potentials in each slab's middle, and followed to the interface along any field there.", "check_against_measurements": {"summary": "The valence offsets were compared with published measurements on 103 pairs, whatever face was measured, and the conduction offsets on 40, many of them derived from measured gaps. They were 0.91 and 0.93 eV off (root mean square). Half of the valence offsets were within 0.38 eV, but 19 missed by over 1 eV, and the worst by 3.9 eV. Sorted afterwards, those with a face that is said to be made neutral by a partly filled plane, or with a warning of a field, did no better than predicting no change, and those with a gap of over 6 eV were about 1.2 eV off. The work and the dipole are unchecked. About a fifth of the library was added after this comparison: most of its magnets, ordered alloys and semimetals, every crystal of over 24 atoms, and those with Pr, Nd or a noble gas.", "properties": {"valence offset": {"bar": "missed, with a mean error in a change of 0.92 eV, against a bar of 0.35 and 1.76 for predicting no change", "least_change_taken_as_resolved": "0.95 eV"}, "conduction offset": {"bar": "missed, with a mean error in a change of 0.70 eV, against a bar of 0.35 and 1.42 for predicting no change", "least_change_taken_as_resolved": "0.95 eV"}}}, "known_limit": "Our DFT code often warns that a k-mesh, which is shifted off Γ, lacks the crystal's symmetry. For 107 bulk crystals with that warning, the HSE06 gaps were within 0.1 eV of VASP's. Its effect on the slabs is untested.", "warnings": ["Nothing tests how far the two crystals would react in time, or whether this interface could be grown. Other faces, endings or oxygen contents can give very different values."], "caution": "Some of these results are doubtful; see the notes after them.", "substrate": {"formula": "HfO2", "space_group": "Pca2_1", "lattice_lengths_A": [5.223, 5.015, 5.037], "face": "(100)", "cells_in_the_ending": 1, "outer_planes_before_relaxing": "O, O at 0.5 Å, Hf at 1.1 Å, Hf at 1.4 Å (the cut goes through a plane of O₂, and leaves it partly filled, with O)", "on_the_relaxed_bare_face": "each element's outermost atom lies at a depth of 0.0 Å for O and 0.9 Å for Hf", "hse06_gap_eV": 6.04, "r2scan_rvv10_gap_without_spin_orbit_coupling_eV": 4.95, "spin_orbit_coupling_included": true, "bare_ionisation_energy_eV": 8.8, "bare_electron_affinity_eV": 2.76}, "film": {"formula": "Ag2BaGeS4", "space_group": "I-42m", "lattice_lengths_A": [6.813, 6.813, 8.001], "face": "(001)", "cells_in_the_ending": 1, "outer_planes_before_relaxing": "Ag, S₂ at 0.7 Å, BaGe at 2.0 Å (the cut goes through a plane of Ag₂, and leaves it partly filled, with Ag)", "on_the_relaxed_bare_face": "each element's outermost atom lies at a depth of 0.0 Å for S, 0.2 Å for Ag, 1.1 Å for Ge and 1.3 Å for Ba", "note": "The lattice lengths are the unstrained crystal's, and the bare levels the strained film's.", "hse06_gap_eV": 1.63, "r2scan_rvv10_gap_without_spin_orbit_coupling_eV": 0.98, "spin_orbit_coupling_included": true, "bare_ionisation_energy_eV": 5.21, "bare_electron_affinity_eV": 3.58}, "fit": "1 cell of Ag₂BaGeS₄(001) on 2 of HfO₂(100), with [010] along [011], in 50.5 Å² and 132 atoms; the film is strained by +4.6% and +4.1% in the plane and −4.4% along its normal", "values": {"valence_offset_eV": 3.03, "conduction_offset_eV": -1.38, "work_of_separation_J_per_m2": 0.76, "shortest_distance_across_A": 2.64, "interface_dipole_eV": -0.56, "alignment": "straddling (type I), with the lower conduction edge in Ag₂BaGeS₄ and the higher valence edge in Ag₂BaGeS₄"}, "standard_errors": {}, "definitions": {"valence_offset_eV": "The film's valence edge less the substrate's.", "conduction_offset_eV": "The film's conduction edge less the substrate's.", "work_of_separation_J_per_m2": "The energy to part the interface into two relaxed slabs, with the film still strained.", "shortest_distance_across_A": "The shortest distance between an atom of the substrate and one of the film.", "interface_dipole_eV": "How far joining raises the film's levels against the substrate's, from where a common vacuum level puts them."}, "search": ["the learned potential PET-MAD, with D3's dispersion, relaxed 32 placings, and has a work of separation of 0.74 J/m² for this one", "HfO₂ ends, before relaxing and in one cell of its face, in O, O at 0.5 Å, Hf at 1.1 Å, Hf at 1.4 Å (the cut goes through a plane of O₂, and leaves it partly filled, with O)", "Ag₂BaGeS₄ ends, before relaxing and in one cell of its face, in Ag, S₂ at 0.7 Å, BaGe at 2.0 Å (the cut goes through a plane of Ag₂, and leaves it partly filled, with Ag)"], "other_endings": [], "bonding": "shortest distance across 2.64 Å (S–Hf, the film's atom first); contacts within 1.17 times their covalent radii and 0.7 Å of both atoms' shortest: S–Hf 4.0 per nm² at 2.64–2.65 Å, Ba–O 4.0 per nm² at 2.80–2.90 Å", "structure": {"cell_A": [[5.015, 5.037, 0.0], [-5.015, 5.037, 0.0], [0.0, 0.0, 56.0]], "symbols": "O O Hf Hf O O O O Hf Hf O O O O Hf Hf O O O O Hf Hf O O O O Hf Hf O O O O Hf Hf O O O O Hf Hf O O O O Hf Hf O O O O Hf Hf O O O O Hf Hf O O O O Hf Hf O O O O Hf Hf O O O O Hf Hf O O O O Hf Hf O O Ag S S Ba Ge S S Ag Ag S S Ba Ge S S Ag Ag S S Ba Ge S S Ag Ag S S Ba Ge S S Ag Ag S S Ba Ge S S Ag Ag S S Ba Ge S S Ag", "substrate_atoms": 84, "positions_from_the_learned_potential_A": [[0.01, 8.85, 7.56], [-2.55, 6.16, 7.74], [1.2, 2.53, 8.49], [-1.22, 4.99, 8.67], [2.72, 3.43, 9.36], [0.08, 1.29, 9.61], [0.11, 3.79, 10.15], [-2.28, 5.88, 10.48], [-1.2, 7.55, 11.08], [-3.84, 5.01, 11.41], [2.18, 3.27, 11.98], [-0.18, 6.3, 12.4], [-0.19, 8.81, 12.7], [-2.87, 5.73, 13.19], [1.17, 2.52, 13.71], [-1.17, 5.04, 14.05], [2.87, 3.21, 14.57], [0.2, 1.26, 15.11], [0.2, 3.78, 15.27], [-2.15, 5.73, 15.8], [-1.17, 7.56, 16.32], [-3.85, 5.04, 16.66], [2.15, 3.21, 17.18], [-0.2, 6.3, 17.72], [-0.2, 8.82, 17.88], [-2.87, 5.73, 18.42], [1.17, 2.52, 18.93], [-1.17, 5.04, 19.27], [2.87, 3.21, 19.79], [0.19, 1.25, 20.27], [0.2, 3.78, 20.59], [-2.19, 5.79, 21.04], [-1.2, 7.53, 21.57], [-3.83, 5.04, 21.9], [2.28, 3.35, 22.54], [-0.1, 6.36, 22.87], [-0.06, 8.91, 23.49], [-2.73, 5.88, 23.74], [1.05, 2.39, 24.25], [-1.08, 5.23, 24.59], [2.2, 3.59, 25.27], [-0.25, 1.39, 25.46], [0.01, 3.82, 7.56], [2.46, 6.16, 7.74], [1.2, 7.57, 8.49], [3.79, 4.99, 8.67], [-2.29, 3.43, 9.36], [0.08, 6.32, 9.61], [0.11, 8.83, 10.15], [2.74, 5.88, 10.48], [-1.2, 2.52, 11.08], [1.18, 5.01, 11.41], [-2.84, 3.27, 11.98], [-0.18, 1.26, 12.4], [-0.19, 3.77, 12.7], [2.15, 5.73, 13.19], [1.17, 7.56, 13.71], [3.85, 5.04, 14.05], [-2.15, 3.21, 14.57], [0.2, 6.3, 15.11], [0.2, 8.82, 15.27], [2.87, 5.73, 15.8], [-1.17, 2.52, 16.32], [1.17, 5.04, 16.66], [-2.87, 3.21, 17.18], [-0.2, 1.26, 17.72], [-0.2, 3.78, 17.88], [2.15, 5.73, 18.42], [1.17, 7.56, 18.93], [3.85, 5.04, 19.27], [-2.15, 3.21, 19.79], [0.18, 6.29, 20.3], [0.17, 8.82, 20.61], [2.83, 5.78, 21.01], [-1.18, 2.49, 21.55], [1.19, 5.04, 21.93], [-2.77, 3.34, 22.45], [-0.06, 1.33, 22.78], [-0.14, 3.87, 23.37], [2.35, 5.91, 23.64], [1.4, 7.61, 24.25], [3.66, 4.85, 24.66], [-2.23, 3.55, 25.31], [0.22, 6.55, 25.42], [1.23, 4.96, 48.28], [1.82, 7.27, 48.44], [0.65, 2.65, 48.44], [-1.28, 7.47, 47.16], [-1.28, 2.44, 47.31], [-1.39, 4.31, 46.04], [3.84, 5.59, 46.05], [-3.79, 4.96, 45.39], [1.22, 4.95, 45.28], [1.87, 2.48, 44.63], [0.59, 7.42, 44.63], [-1.28, 2.43, 43.41], [-1.28, 7.47, 43.4], [3.74, 4.31, 42.18], [-1.28, 5.59, 42.18], [1.23, 4.95, 41.5], [-3.78, 4.95, 41.5], [1.86, 7.47, 40.81], [0.59, 2.43, 40.81], [-1.28, 7.47, 39.58], [-1.28, 2.43, 39.58], [-1.28, 4.31, 38.35], [3.74, 5.59, 38.36], [-3.78, 4.95, 37.67], [1.23, 4.95, 37.67], [1.86, 2.43, 36.98], [0.59, 7.46, 36.99], [-1.28, 2.43, 35.76], [-1.28, 7.47, 35.75], [3.74, 4.31, 34.53], [-1.28, 5.59, 34.53], [1.23, 4.95, 33.85], [-3.78, 4.95, 33.85], [1.86, 7.47, 33.16], [0.59, 2.43, 33.16], [-1.28, 7.47, 31.93], [-1.28, 2.43, 31.93], [-1.34, 4.28, 30.68], [3.8, 5.61, 30.69], [-3.78, 4.96, 30.43], [1.23, 4.94, 29.97], [1.83, 2.53, 29.4], [0.62, 7.33, 29.39], [-1.3, 2.45, 27.78], [-1.29, 7.44, 28.24], [3.97, 4.38, 27.25], [-1.58, 5.52, 27.19], [-3.81, 4.94, 27.44]], "relaxed_positions_A": [[0.01, 8.85, 7.56], [-2.55, 6.16, 7.74], [1.2, 2.53, 8.49], [-1.22, 4.99, 8.67], [2.72, 3.43, 9.36], [0.08, 1.29, 9.61], [0.11, 3.79, 10.15], [-2.28, 5.88, 10.48], [-1.2, 7.55, 11.08], [-3.84, 5.01, 11.41], [2.18, 3.27, 11.98], [-0.18, 6.3, 12.4], [-0.19, 8.81, 12.7], [-2.87, 5.73, 13.19], [1.17, 2.52, 13.71], [-1.17, 5.04, 14.05], [2.87, 3.21, 14.57], [0.2, 1.26, 15.11], [0.2, 3.78, 15.27], [-2.15, 5.73, 15.8], [-1.17, 7.56, 16.32], [-3.85, 5.04, 16.66], [2.15, 3.21, 17.18], [-0.2, 6.3, 17.72], [-0.2, 8.82, 17.88], [-2.87, 5.73, 18.42], [1.17, 2.52, 18.93], [-1.17, 5.04, 19.27], [2.87, 3.21, 19.79], [0.2, 1.25, 20.27], [0.19, 3.78, 20.58], [-2.17, 5.78, 21.03], [-1.19, 7.53, 21.58], [-3.82, 5.04, 21.9], [2.25, 3.32, 22.5], [-0.11, 6.34, 22.86], [-0.09, 8.89, 23.47], [-2.74, 5.87, 23.72], [1.06, 2.38, 24.24], [-1.1, 5.19, 24.59], [2.22, 3.59, 25.22], [-0.24, 1.41, 25.46], [0.01, 3.82, 7.56], [2.46, 6.16, 7.74], [1.2, 7.57, 8.49], [3.79, 4.99, 8.67], [-2.29, 3.43, 9.36], [0.08, 6.32, 9.61], [0.11, 8.83, 10.15], [2.74, 5.88, 10.48], [-1.2, 2.52, 11.08], [1.18, 5.01, 11.41], [-2.84, 3.27, 11.98], [-0.18, 1.26, 12.4], [-0.19, 3.77, 12.7], [2.15, 5.73, 13.19], [1.17, 7.56, 13.71], [3.85, 5.04, 14.05], [-2.15, 3.21, 14.57], [0.2, 6.3, 15.11], [0.2, 8.82, 15.27], [2.87, 5.73, 15.8], [-1.17, 2.52, 16.32], [1.17, 5.04, 16.66], [-2.87, 3.21, 17.18], [-0.2, 1.26, 17.72], [-0.2, 3.78, 17.88], [2.15, 5.73, 18.42], [1.17, 7.56, 18.93], [3.85, 5.04, 19.27], [-2.15, 3.21, 19.79], [0.19, 6.29, 20.29], [0.18, 8.82, 20.6], [2.84, 5.77, 21.01], [-1.17, 2.49, 21.56], [1.2, 5.04, 21.93], [-2.79, 3.31, 22.44], [-0.07, 1.31, 22.78], [-0.15, 3.85, 23.36], [2.35, 5.91, 23.62], [1.37, 7.58, 24.25], [3.67, 4.88, 24.66], [-2.25, 3.52, 25.28], [0.24, 6.48, 25.41], [1.18, 4.95, 48.3], [1.78, 7.27, 48.46], [0.6, 2.64, 48.45], [-1.33, 7.46, 47.17], [-1.32, 2.43, 47.33], [-1.43, 4.3, 46.06], [3.8, 5.59, 46.07], [-3.83, 4.95, 45.4], [1.18, 4.95, 45.3], [1.83, 2.47, 44.64], [0.55, 7.42, 44.65], [-1.32, 2.42, 43.42], [-1.32, 7.46, 43.42], [3.7, 4.3, 42.2], [-1.32, 5.58, 42.2], [1.19, 4.95, 41.51], [-3.83, 4.94, 41.51], [1.82, 7.46, 40.82], [0.55, 2.42, 40.83], [-1.32, 7.46, 39.6], [-1.32, 2.42, 39.59], [-1.32, 4.3, 38.37], [3.69, 5.58, 38.37], [-3.83, 4.95, 37.69], [1.19, 4.94, 37.69], [1.82, 2.43, 37.0], [0.55, 7.46, 37.0], [-1.32, 2.42, 35.77], [-1.32, 7.46, 35.77], [3.7, 4.3, 34.55], [-1.32, 5.58, 34.55], [1.19, 4.95, 33.86], [-3.83, 4.94, 33.86], [1.82, 7.46, 33.17], [0.55, 2.42, 33.18], [-1.32, 7.46, 31.95], [-1.32, 2.42, 31.95], [-1.4, 4.27, 30.7], [3.78, 5.61, 30.7], [-3.82, 4.94, 30.62], [1.21, 4.93, 29.88], [1.79, 2.54, 29.38], [0.58, 7.32, 29.39], [-1.34, 2.45, 27.82], [-1.31, 7.44, 28.22], [3.98, 4.38, 27.23], [-1.63, 5.52, 27.17], [-3.84, 4.96, 27.67]], "largest_force_eV_per_A": 0.043}, "notes_on_the_results": {"warnings": ["HfO₂'s bare levels, and so the dipole, are those of its partly filled plane, and may be far from a real surface's. So may the line-up, where the crystals hardly bond.", "Ag₂BaGeS₄'s bare levels, and so the dipole, are those of its partly filled plane, and may be far from a real surface's. So may the line-up, where the crystals hardly bond.", "The joined cell has rearranged, moving an atom of Ag in Ag₂BaGeS₄ by 1.5 Å, and another search could end elsewhere."]}, "run_times": ["structure search with the learned potential PET-MAD and D3 (132 atoms): 266 s on 16 vCPUs (AMD EPYC).", "r²SCAN+rVV10 potentials and edges of a bulk crystal in our DFT code, 2 runs (8 to 12 atoms): 5 to 10 s each on 16 vCPUs (AMD EPYC, Intel Xeon).", "HSE06 band edges of a bulk crystal in our DFT code, 2 runs (8 to 12 atoms): 11 to 12 s each on 16 vCPUs (AMD EPYC).", "r²SCAN+rVV10 relaxation of a slab in our DFT code, 3 runs (48 to 132 atoms): 32 to 633 s each on 16 vCPUs (Intel Xeon).", "r²SCAN+rVV10 single point of a slab in our DFT code, 3 runs (48 to 132 atoms): 44 to 741 s each on 16 vCPUs (Intel Xeon)."]}